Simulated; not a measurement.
{"series": "Wet etching by HF₂⁻ with NH₄⁺, with 3 further water molecules: Ge(GeH₃)–GeH₃, with H or OH on the centre", "what_changes": "the number of OH groups on the centre", "about": "These values are gathered from the members' own records, and the series may have further members that aren't given here. A pair of members is compared in the methods that have both. The methods disagree on it if two put it in opposite orders, each by more than any stated margin, and it's otherwise too close to tell if one is within that margin. Signs are counted likewise. A percentage is null where the mean size is within the margin. Agreement between methods doesn't show that they're right.", "quantities": [{"quantity": "the free-energy barrier at 25 °C, in kJ/mol, as the largest rise from the separate reactants, their complex or an intermediate", "methods_and_checks": ["Each cluster is a free molecule, whose name gives the bond that breaks after a dash, or as atoms 1 and 2 of its SMILES, and one step's rate isn't a film's etch rate. The functionals' values are def2-TZVPD single points by PySCF 2.15.1, in SMD water unless another continuum is named, on B3LYP-D4's structures, which a learned potential proposed, and with B3LYP-D4's vibrations. Any CCSD(T) is Psi4 1.11's DLPNO, with MP2's correction to the basis limit and ωB97M-V's solvation. The separate reactants are the cluster alone, and the etchant with its waters, each at 1 mol/L but for water, which is pure. Every method's barrier is along the path whose top is the lowest found by ωB97M-V, though it may start from a minimum beside that path, and every method's highest free energy is on that same path, which needn't be the lowest by the other methods. These calculations missed their check against measurements. ωB97M-V's barriers are 13 kJ/mol (17%) off on average for molecules in water, and order 49 of 53 clearly different pairs rightly, but its differences are about as far off as the measured ones are large. Against films' etch rates it's 27 kJ/mol (30%) off for Si, Ge and their compounds, and 44 (54%) too low for metals' oxides. It orders only 24 of 35 clear pairs of films rightly, and wrongly makes nitride faster than silica in dilute HF, and Ge slower than Si in H₂O₂.", "The etchant's parts start together, and the cost of bringing them together from a dilute bath is left out."], "members": [{"member": "GeH₂(GeH₃)–GeH₃", "note": "Direct. Its zero leaves out the coming together of HF₂⁻ and NH₄⁺ from a dilute bath, whose free energy is +11 kJ/mol by ωB97M-V at 1 mol/L, from three waters round each.", "ωB97M-V": 151.2, "PBE0-D3(BJ)": 158.3, "r²SCAN-D4": 151.4, "LC-ωPBE-D3(BJ)": 167.6, "ωB97M-V in C-PCM": 164.6}, {"member": "GeH(GeH₃)(OH)–GeH₃", "note": "Direct. Its zero leaves out the coming together of HF₂⁻ and NH₄⁺ from a dilute bath, whose free energy is +11 kJ/mol by ωB97M-V at 1 mol/L, from three waters round each. Its record lists a doubt.", "ωB97M-V": 137.0, "PBE0-D3(BJ)": 139.2, "r²SCAN-D4": 132.9, "LC-ωPBE-D3(BJ)": 153.1, "ωB97M-V in C-PCM": 138.8}, {"member": "Ge(GeH₃)(OH)₂–GeH₃", "note": "Direct. Its zero leaves out the coming together of HF₂⁻ and NH₄⁺ from a dilute bath, whose free energy is +11 kJ/mol by ωB97M-V at 1 mol/L, from three waters round each.", "ωB97M-V": 125.0, "PBE0-D3(BJ)": 124.8, "r²SCAN-D4": 115.5, "LC-ωPBE-D3(BJ)": 144.9, "ωB97M-V in C-PCM": 127.8}], "agreement": {"margin": 4.0, "all methods": {"on_each_member's_sign": {"agree": 3, "disagree": 0}, "on_each_pair's_order": {"agree": 3, "disagree": 0}}, "PBE0-D3(BJ) against ωB97M-V": {"on_each_member's_sign": {"agree": 3, "disagree": 0}, "on_each_pair's_order": {"agree": 3, "disagree": 0}, "mean_difference": 3.03, "mean_absolute_difference_as_percent_of_the_mean_size": 2.3, "mean_absolute_difference_in_changes_between_members_as_percent_of_their_mean_size": 27.9}, "r²SCAN-D4 against ωB97M-V": {"on_each_member's_sign": {"agree": 3, "disagree": 0}, "on_each_pair's_order": {"agree": 3, "disagree": 0}, "mean_difference": -4.47, "mean_absolute_difference_as_percent_of_the_mean_size": 3.3, "mean_absolute_difference_in_changes_between_members_as_percent_of_their_mean_size": 37.0}, "LC-ωPBE-D3(BJ) against ωB97M-V": {"on_each_member's_sign": {"agree": 3, "disagree": 0}, "on_each_pair's_order": {"agree": 3, "disagree": 0}, "mean_difference": 17.5, "mean_absolute_difference_as_percent_of_the_mean_size": 12.7, "mean_absolute_difference_in_changes_between_members_as_percent_of_their_mean_size": 14.5}, "ωB97M-V in C-PCM against ωB97M-V": {"on_each_member's_sign": {"agree": 3, "disagree": 0}, "on_each_pair's_order": {"agree": 3, "disagree": 0}, "mean_difference": 6.0, "mean_absolute_difference_as_percent_of_the_mean_size": 4.4, "mean_absolute_difference_in_changes_between_members_as_percent_of_their_mean_size": 44.3}}}, {"quantity": "the path's highest free energy above the separate reactants at 25 °C, in kJ/mol", "methods_and_checks": ["Each cluster is a free molecule, whose name gives the bond that breaks after a dash, or as atoms 1 and 2 of its SMILES, and one step's rate isn't a film's etch rate. The functionals' values are def2-TZVPD single points by PySCF 2.15.1, in SMD water unless another continuum is named, on B3LYP-D4's structures, which a learned potential proposed, and with B3LYP-D4's vibrations. Any CCSD(T) is Psi4 1.11's DLPNO, with MP2's correction to the basis limit and ωB97M-V's solvation. The separate reactants are the cluster alone, and the etchant with its waters, each at 1 mol/L but for water, which is pure. Every method's barrier is along the path whose top is the lowest found by ωB97M-V, though it may start from a minimum beside that path, and every method's highest free energy is on that same path, which needn't be the lowest by the other methods. These calculations missed their check against measurements. ωB97M-V's barriers are 13 kJ/mol (17%) off on average for molecules in water, and order 49 of 53 clearly different pairs rightly, but its differences are about as far off as the measured ones are large. Against films' etch rates it's 27 kJ/mol (30%) off for Si, Ge and their compounds, and 44 (54%) too low for metals' oxides. It orders only 24 of 35 clear pairs of films rightly, and wrongly makes nitride faster than silica in dilute HF, and Ge slower than Si in H₂O₂.", "The etchant's parts start together, and the cost of bringing them together from a dilute bath is left out."], "members": [{"member": "GeH₂(GeH₃)–GeH₃", "ωB97M-V": 151.2, "PBE0-D3(BJ)": 158.3, "r²SCAN-D4": 151.4, "LC-ωPBE-D3(BJ)": 167.6, "ωB97M-V in C-PCM": 164.6}, {"member": "GeH(GeH₃)(OH)–GeH₃", "ωB97M-V": 137.0, "PBE0-D3(BJ)": 139.2, "r²SCAN-D4": 132.9, "LC-ωPBE-D3(BJ)": 153.1, "ωB97M-V in C-PCM": 138.8}, {"member": "Ge(GeH₃)(OH)₂–GeH₃", "ωB97M-V": 125.0, "PBE0-D3(BJ)": 124.8, "r²SCAN-D4": 115.5, "LC-ωPBE-D3(BJ)": 144.9, "ωB97M-V in C-PCM": 127.8}], "agreement": {"margin": 4.0, "all methods": {"on_each_member's_sign": {"agree": 3, "disagree": 0}, "on_each_pair's_order": {"agree": 3, "disagree": 0}}, "PBE0-D3(BJ) against ωB97M-V": {"on_each_member's_sign": {"agree": 3, "disagree": 0}, "on_each_pair's_order": {"agree": 3, "disagree": 0}, "mean_difference": 3.03, "mean_absolute_difference_as_percent_of_the_mean_size": 2.3, "mean_absolute_difference_in_changes_between_members_as_percent_of_their_mean_size": 27.9}, "r²SCAN-D4 against ωB97M-V": {"on_each_member's_sign": {"agree": 3, "disagree": 0}, "on_each_pair's_order": {"agree": 3, "disagree": 0}, "mean_difference": -4.47, "mean_absolute_difference_as_percent_of_the_mean_size": 3.3, "mean_absolute_difference_in_changes_between_members_as_percent_of_their_mean_size": 37.0}, "LC-ωPBE-D3(BJ) against ωB97M-V": {"on_each_member's_sign": {"agree": 3, "disagree": 0}, "on_each_pair's_order": {"agree": 3, "disagree": 0}, "mean_difference": 17.5, "mean_absolute_difference_as_percent_of_the_mean_size": 12.7, "mean_absolute_difference_in_changes_between_members_as_percent_of_their_mean_size": 14.5}, "ωB97M-V in C-PCM against ωB97M-V": {"on_each_member's_sign": {"agree": 3, "disagree": 0}, "on_each_pair's_order": {"agree": 3, "disagree": 0}, "mean_difference": 6.0, "mean_absolute_difference_as_percent_of_the_mean_size": 4.4, "mean_absolute_difference_in_changes_between_members_as_percent_of_their_mean_size": 44.3}}}]}